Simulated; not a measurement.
{"reaction": "SiHF3 + BH3 → SiH2F2 + BH2F", "what": "Exchange of ligands in the gas: F on Si changes places with H on the B of BH3.", "about": "One reaction of two uncharged molecules in the gas. The first is a precursor for atomic layer or chemical vapour deposition, a fragment of one or the product of its earlier exchanges, and the other a co-reactant, etchant, by-product or radical that it may meet. Such reactions run where doses overlap, and are only analogues of those on a surface. The reaction was listed by rule, so the same pair may react faster in another way, and its molecules may never have been made. Each is taken as a monomer, though some, such as BH3 and many of Al's, dimerise. Formulas show which atoms are joined, and no multiple bonds.", "method": {"program": "PySCF 2.15.1, in Gaussian basis sets with density fitting. Elements beyond Kr have scalar-relativistic core potentials, and lighter ones no relativity.", "search": "The learned potential OrbMol-v2 searched each molecule's shapes, conformers and spins. It sought the path from random guesses with the bonds half made, and by drawing the free molecules together, and followed each saddle down on both sides. Isomers of one complex are taken to interconvert freely.", "structures": "The lowest few forms of each molecule and the lowest path's saddles were relaxed in ωB97X-D3(BJ), in def2-TZVP with def2-SVP on C and H. So were that path's intermediates, and the reactants' complex and the deepest one where the potential binds them by over 34 kJ/mol, in one whole spin. That functional also gave the harmonic vibrations (by finite differences), the dipoles, the Mayer bond orders and the Hirshfeld charges, whose free atoms are spherical, spin-restricted Hartree–Fock ones.", "energies": "Single points on those structures in def2-TZVPD, with no counterpoise correction. ωB97M-V is the main method, and each molecule has the spin that is lowest in it. Open shells are unrestricted, and so is a singlet saddle, pair's complex or molecule with a partly filled d shell, where ωB97X-D3(BJ) finds that lower. Those states were tested for stability only in that functional, from which the others start. The d⁰ molecules of Cr, Ru and Os were tested too, unless a doubt says otherwise, but are taken as open shells only where all four functionals prefer that by 8 kJ/mol or more, since exact exchange favours it. Other singlet molecules are restricted and untested. r²SCAN has no exact exchange, and usually puts barriers too low. Spin–orbit coupling is left out, but for the levels of free O, OH and halogen atoms, which are from separate first-order PBE0 runs in our DFT code.", "CCSD(T)": "On restricted Hartree–Fock orbitals with a frozen core, in def2-TZVPP, plus MP2's change on going to def2-QZVPP. It isn't extrapolated to a complete basis. Transition metals' outer s and p shells, and the d shells of Ga to Br and In to I, are correlated in these valence bases with no counterpoise correction, which overbinds their saddles and complexes (by up to 26 kJ/mol, or 39%, in a few tests in MP2).", "thermal_terms": "Ideal gases at 1 bar, of rigid rotors with unscaled harmonic vibrations, each in one conformer. The entropy of modes under about 100 cm⁻¹ is damped by Grimme's formula. All the methods share these terms.", "rates": "Transition-state theory from the free reactants over each saddle, with Eckart's tunnelling. That is in series with their meeting, as hard spheres 5 Å across, and with the products' parting, by detailed balance with such a meeting (or for a single product, with its falling apart at kT/h). They're forward rates, in the limit of high pressure, with any complex in a steady state. An error of 10 kJ/mol changes one eightfold at 300 °C. The shared entropies' error can be tenfold too, and isn't in the spread."}, "known_errors": ["Against measurements on small molecules, ωB97M-V missed three of our five marks. Its reaction enthalpies are off by 7 kJ/mol on average (8%) in 27 cases with no transition metal, which passed, and by 20 (24%) in 14 with one, which missed. Its 16 rates of abstraction are off threefold on average, which passed. Its 12 other rates are off twentyfold, and their changes between like cases by 106%, which missed. The worst are its only two of transition metals: Ti(NMe2)4 with NH3 is ten million times too slow, for no known reason, and Fe(CO)4 with H2, which changes spin, 20,000 times too fast. Its 20 activation energies are off by 7 kJ/mol (42%), which missed. In that order CCSD(T), which lacks that Ti case, is off by 6%, 16%, elevenfold, eightfold and 21%. Four more cases have no calculated rate. Nearly all the rates are of silanes and germanes, and none is of Mo, W, Ru, Rh or Ir, nor of an exchange between centres, a silylation, an addition to an oxo or a transfer of O.", "In 47 random cases with a rate, most of them small, a separate search from other random starts gave one over ten times higher in 1 (2%), by 300,000 times, and over ten times lower in 2.", "DFT refines only the potential's lowest saddle for a stage, unless that fails. "], "molecules": {"SiHF3": {"spin": "singlet", "reacting_bonds": ["Si–F 1.58 Å, order 1.16"], "charges_e": ["Si +0.61"], "dipole_D": 1.33, "symmetry_number": 3}, "BH3": {"spin": "singlet", "reacting_bonds": ["B–H 1.20 Å, order 0.98"], "charges_e": ["B +0.18"], "dipole_D": 0.0, "symmetry_number": 6}, "SiH2F2": {"spin": "singlet", "reacting_bonds": ["Si–H 1.47 Å, order 0.95"], "charges_e": ["Si +0.53"], "dipole_D": 1.51, "symmetry_number": 2}, "BH2F": {"spin": "singlet", "reacting_bonds": ["B–F 1.32 Å, order 1.21"], "charges_e": ["B +0.26"], "dipole_D": 0.79, "symmetry_number": 2}}, "reaction_enthalpy_at_298_K_kJ_mol": {"ωB97M-V": 9.8, "PW6B95-D3(BJ)": 4.7, "PBE0-D3(BJ)": 4.8, "r²SCAN-D4": 10.9, "CCSD(T)": 14.5, "range": "9.8 kJ/mol, 110% of their mean size", "signs": "agree"}, "of_which_zero_point_kJ_mol": 3.6, "reaction_entropy_at_298_K_J_mol_K": 18.7, "ωB97M-V_reaction_free_energy_at_1_bar_kJ_mol": {"100 °C": 2.9, "200 °C": 1.3, "300 °C": -0.2, "400 °C": -1.7}, "paths": [{"whole_spin": "singlet", "tries": 192, "path": "The lowest found. A lower one may exist.", "stages": [{"saddle_between": "the reactants' complex and the products' complex, by descents in DFT", "imaginary_mode_cm-1": "155i", "enthalpy_over_the_free_reactants_at_298_K_kJ_mol": {"ωB97M-V": 55.5, "PW6B95-D3(BJ)": 45.1, "PBE0-D3(BJ)": 43.8, "r²SCAN-D4": 44.4, "CCSD(T)": 67.7, "range": "23.9 kJ/mol, 47% of their mean size", "signs": "agree"}, "of_which_zero_point_kJ_mol": 15.3, "entropy_at_298_K_J_mol_K": -142.0, "parting": ["Si–F 1.79 Å, order 0.65", "B–H 1.28 Å, order 0.58"], "forming": ["Si–H 1.71 Å, order 0.41", "B–F 1.57 Å, order 0.56"], "other_bonds_between_the_two": ["Si–B 2.33 Å, order 0.21"], "charge_on_the_first_reactants_atoms_e": 0.06, "structure_Å": "F 0.00 0.00 0.00; Si 1.11 0.81 0.81; H 2.27 -0.07 0.62; F 1.74 1.24 2.43; F 1.27 2.23 0.13; B 0.24 1.37 2.90; H -0.28 1.18 1.74; H 0.01 2.49 3.21; H -0.02 0.44 3.61"}]}], "rates": {"°C": [100, 200, 300, 400], "log10_rate_constant_cm3_per_molecule_and_s": {"ωB97M-V": [-21.6, -19.8, -18.6, -17.8], "PW6B95-D3(BJ)": [-20.2, -18.7, -17.7, -17.0], "PBE0-D3(BJ)": [-20.0, -18.5, -17.6, -16.9], "r²SCAN-D4": [-20.1, -18.6, -17.6, -16.9], "CCSD(T)": [-23.3, -21.2, -19.7, -18.7], "range": [3.3, 2.7, 2.1, 1.8]}, "ωB97M-V_log10_chance_per_collision": [-12.4, -10.7, -9.5, -8.7], "ωB97M-V_limited_at_300_°C_by": "a saddle", "ωB97M-V_tunnelling_factor_at_the_highest_saddle": [1.0, 1.0, 1.0, 1.0]}, "run_times": ["search over shapes, conformers and spins, with the learned potential OrbMol-v2, 4 runs (4 to 5 atoms): 12 to 14 s each on 4 vCPUs (AMD EPYC, Intel Xeon).", "ωB97X-D3(BJ) relaxations and vibrations, and single points in four functionals, in PySCF, 4 runs (4 to 5 atoms): 14 to 61 s each on 4 vCPUs (AMD EPYC).", "search for a reaction's path, with the learned potential OrbMol-v2, 2 runs (9 atoms): 193 to 295 s each on 16 vCPUs (AMD EPYC).", "ωB97X-D3(BJ) saddle search and vibrations, and single points in four functionals, in PySCF (9 atoms): 604 s on 8 vCPUs (Intel Xeon).", "CCSD(T) in a triple-zeta basis, and MP2 in that and a quadruple-zeta one, in PySCF (9 atoms): 237 s on 8 vCPUs (AMD EPYC).", "CCSD(T) in a triple-zeta basis, and MP2 in that and a quadruple-zeta one, in PySCF, 4 runs (4 to 5 atoms): 5 to 62 s each on 4 vCPUs (AMD EPYC)."]}